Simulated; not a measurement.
{"film": "amorphous In–W oxide (In:W = 5:1)", "defect": "an oxygen vacancy", "series": "Oxygen vacancies in amorphous In–W oxide (In:W = 5:1), from site to site", "method": "Plane-wave PAW DFT in our DFT code, at the one k-point (¼, ¼, ¼) and at the film's own fixed lattice. r²SCAN found the structures, with the middle of a smooth cutoff at 330 eV in the searches and then at 540 eV. HSE06, DD-PBE0 and HISS are single points at those structures, at 510 eV. DD-PBE0 has 1/ε∞ = 0.258 of exact exchange, by the film's calculated ε∞, and HISS is a double range-separated hybrid. An even number of electrons was relaxed without spin, and then tested for a lower magnetic state in r²SCAN, but in the hybrids' single points only at saddles with a narrow gap, and where W has about a fifth or more of r²SCAN's highest filled level. \"HSE06, relaxed\" is no single point, but has each structure converged again in HSE06. At each charge DFT relaxed starting structures about the site, and for a full shell that stayed there a learned potential proposed more. The lowest form at the site was taken, which needn't be the lowest in the cell. Where hops were searched, it then settled, step by step, into any lower minimum that it reaches with its electrons kept, either over less than 0.2 eV or, if that minimum is no hop away, by a way no higher than its lowest hop. Values are for the settled form unless they say otherwise. No search was made for single electrons on one or two W ions, which r²SCAN may not hold. A vacancy lies at that O site of the perfect film which is left over when all O are matched to those by the least movement, so it can move while trapped electrons stay on some of the same metals. An ionised one often settles at another site, and its main level then includes that move. Annealing, which wasn't done, would let an ionised one find lower sites and the glass close up further about it, and so raise its levels. Where no other start held two electrons, some moved metals or an O by 1 to 3 Å to make room for them, and how fast such a form arises is unknown. A hop moves an O or H by over 1.5 Å to another site, or changes what an H is bonded to. It keeps any trapped electrons at every minimum and saddle on its way, and in r²SCAN has a barrier back of at least 0.15 eV. Its barrier is r²SCAN's highest saddle over the start, with no zero-point energy or correction for images. Where it has several, those within 0.1 eV of that one were tested too, and some lower ones, as where its prefactor is large. Its rate adds the waiting time over any of them that lengthens the wait by a quarter or more in some method. An untested one may still be the slowest. A rate is along that one way, and counts no time in any minimum but the start. A hop's end may fall further. A single hop may be undone, so these aren't the activation energies of diffusion. Climbing-image nudged elastic bands (NEBs) ran towards the likeliest neighbouring minima. A saddle was sought at each hump, and any that converged was relaxed down both sides, until saddles, or NEBs with no hump, joined the two ends, or a few rounds had run. The lowest hops found are given, with each sort of end in turn. Rates are from harmonic transition-state theory with quantum modes and no thermal expansion, times Skodje and Truhlar's tunnelling factor for a parabolic barrier. A prefactor is one saddle's rate divided by exp(−barrier/kT), so it includes the zero-point energy, which the barrier leaves out. Every method's rate has r²SCAN's prefactor, in which any other mode within 15 cm⁻¹ of zero counts as 15. The modes are the whole cell's, at the lower cutoff. Structures and charges are r²SCAN's. A metal counts as bonded to O and to H within 2.65 and 2.45 Å for In and 2.55 and 2.25 Å for W. A bond to O is broken or made if it passes that by 0.15 Å on both sides. Coordinates are in Å from the O, the vacant site, the H or the middle of two H.", "film's_making": "The film is modelled by 6 cubic and periodic cells of 165 atoms, with no surface and no hydrogen of their own. They're fully oxidised (In at +3, W at +6), so no cation dopes them, and they have no carriers. A learned potential cooled each from a melt, at 30 K/ps from 1,900 to 700 K, at no pressure. Its cations began mixed at random, and cells so small can't show whether they would separate. r²SCAN relaxed the cells to zero pressure, though a cube keeps a shear stress, mostly of 1 to 2 GPa, and aged them: it put a vacancy (neutral, and +2) or a proton at each O, or a hydride beside each metal atom, relaxed, undid that and relaxed again, and kept forms that were over 0.04 eV lower with no O–O or metal–metal bond. A wider search can still find lower ones. A sputtered or ALD film isn't made so, and its structure may differ.", "known_errors": "A random sample of defects was repeated, across some tens of amorphous oxides of In or Sn with various other cations. At the same structures, 55 r²SCAN barriers differed in VASP by 0.04 eV (root mean square; 5% of their mean). Against the RPA at the same structures, 227 barriers differed by 14% of their mean in r²SCAN, 8% in HSE06, 7% in DD-PBE0 and 18% in HISS (root mean squares). On average r²SCAN's were 7% lower, and HISS's 7% higher. The following tests are of the same methods in amorphous In–Ga–Zn oxides, and not in this film. At 34 sites r²SCAN's search was repeated with twice the effort and another seed. Of their 50 lowest barriers, 37 stayed within 0.05 eV. The rest moved by a median of 24%, and three several-fold, mostly as the defect began in another form. At the full cutoff and with opposite finite differences, 12 hops' r²SCAN prefactors moved by 0.08 of a decade (root mean square; 20%), but the harmonic approximation itself wasn't tested. Converged again in cells eight times as large, in r²SCAN at the lower cutoff, 61 barriers moved by 0.10 eV (root mean square; 12% of their mean), and most where the defect rearranges the film widely. Nine more had saddles whose filled level lay over r²SCAN's conduction edge or within 0.3 eV of it, and at least four of those ionised. Even with their electrons kept at the defect, the nine fell by 25% on average (17% in HSE06 at those structures), and two by over 75%. ", "lab_check": "Nothing that this method gives for defects in this film has been checked against measurements. Against six measured amorphous oxides with Sn or Mg, HSE06's gaps were on average 31% too narrow, and HISS's and DD-PBE0's 12 and 15% off (root mean squares). What follows is of the same method in oxides of In, Ga and Zn alone. We found no measured barrier or rate that is known to be this defect's, so these values are unchecked. Models of films' anneals and transistors' drift that were built on like calculations have missed their tests against measurements.", "cell": {"atoms": "In50 W10 O105", "side_Å": 13.16, "film's_density_g/cm³": 6.73}, "site": "cell 4, site 162 (In3), an O that was chosen at random, apart from its cell's others", "charges": [{"charge": "+2", "start": {"vacant_O_site_in_the_perfect_film": {"its_metals_(and_how_many_O_each_has)": "In at 2.00 Å (5 O), In at 2.07 Å (5 O), In at 2.11 Å (6 O)", "Bader_charge_e": -1.25, "electron's_potential_energy_over_the_mean_at_O_eV": 0.61}}, "search": "10 relaxations at neighbouring places, 20 NEBs and 20 saddles", "hops": [{"hop": "the vacancy moves", "saddles_on_the_way": 4, "at_the_highest": "a rearrangement on the way", "film's_change": {"furthest_move": "O by 1.87 Å", "move_over_0.5_Å": "12 O, 7 In and 1 W", "bonds_broken": "10 In–O and 1 W–O", "bonds_made": "8 In–O and 1 W–O"}, "saddle": {"its_unstable_mode_moves_most": "O", "moving_O's_metals": "W at 1.87 Å (5 O), In at 2.12 Å (5 O)", "atoms_within_3.5_Å_of_the_moving_O_xyz": "O 0.00 0.00 0.00; W -1.70 0.39 -0.67; In 1.00 -1.56 -1.03; O -1.24 -1.74 -1.24; In -0.28 -1.17 2.40; O -1.54 2.14 -0.93; O -0.07 0.79 2.70; O -2.80 0.35 0.69; O 2.87 -1.64 -0.06; O 2.24 -0.67 -2.50; O -2.12 -2.06 1.77; O -2.69 0.08 -2.21", "imaginary_wavenumber_cm⁻¹": 68}, "end": {"metals_about_the_emptied_site": "In4"}, "end_over_the_start_eV": {"r²SCAN": 0.3, "HSE06": 0.17, "DD-PBE0": 0.15, "HISS": 0.0, "HSE06, relaxed": 0.04}, "barrier_eV": {"r²SCAN": 0.53, "HSE06": 0.39, "DD-PBE0": 0.39, "HISS": 0.24, "HSE06, relaxed": 0.33}, "barrier's_range_across_methods": {"eV": 0.29, "percent_of_their_mean": 77}, "zero-point_change_eV": 0.02, "other_saddles_that_slow_it": [{"over_r²SCAN's_highest_eV": {"r²SCAN": -0.05, "HSE06": 0.03, "DD-PBE0": 0.04, "HISS": 0.21}, "imaginary_wavenumber_cm⁻¹": 59, "zero-point_change_eV": 0.0, "prefactor_THz": {"100 °C": 4.4, "250 °C": 4.7, "400 °C": 4.9}}, {"over_r²SCAN's_highest_eV": {"r²SCAN": -0.05, "HSE06": 0.13, "DD-PBE0": 0.14, "HISS": 0.37}, "imaginary_wavenumber_cm⁻¹": 68, "zero-point_change_eV": -0.02, "prefactor_THz": {"100 °C": 14.0, "250 °C": 14.0, "400 °C": 14.0}}, {"over_r²SCAN's_highest_eV": {"r²SCAN": -0.11, "HSE06": -0.08, "DD-PBE0": -0.07, "HISS": 0.02}, "imaginary_wavenumber_cm⁻¹": 32, "zero-point_change_eV": 0.01, "prefactor_THz": {"100 °C": 7.6, "250 °C": 8.4, "400 °C": 8.8}}], "rates": {"100 °C": {"prefactor_THz": 27.0, "log10_of_the_rate_per_second": {"r²SCAN": 5.8, "HSE06": 6.1, "DD-PBE0": 6.0, "HISS": 4.9, "HSE06, relaxed": 6.9}, "range_in_decades": 2.1}, "250 °C": {"prefactor_THz": 32.0, "log10_of_the_rate_per_second": {"r²SCAN": 7.7, "HSE06": 8.0, "DD-PBE0": 8.0, "HISS": 7.2, "HSE06, relaxed": 8.6}, "range_in_decades": 1.4}, "400 °C": {"prefactor_THz": 34.0, "log10_of_the_rate_per_second": {"r²SCAN": 8.8, "HSE06": 9.0, "DD-PBE0": 9.0, "HISS": 8.5, "HSE06, relaxed": 9.5}, "range_in_decades": 1.0}}, "notes": ["Its rates count the other saddles given too, while the barrier and the prefactor beside them are those of r²SCAN's highest alone. A height over it is from single points at both saddles, as the search left them, with spin tested only at a narrow gap. Relaxed HSE06 takes HSE06's."]}, {"hop": "the vacancy moves", "saddles_on_the_way": 3, "film's_change": {"furthest_move": "O by 3.02 Å", "move_over_0.5_Å": "13 O, 4 In and 1 W", "bonds_broken": "12 In–O and 1 W–O", "bonds_made": "8 In–O"}, "saddle": {"its_unstable_mode_moves_most": "O", "moving_O's_metals": "In at 2.01 Å (4 O), In at 2.12 Å (6 O)", "atoms_within_3.5_Å_of_the_moving_O_xyz": "O 0.00 0.00 0.00; In -0.52 -1.76 0.82; In 1.98 0.16 0.74; O 1.87 -1.73 -0.50; In 1.22 -1.19 -2.35; O -1.51 -0.81 2.51; O -2.43 -1.82 -0.25; O 2.54 1.51 -0.92; O -0.89 2.97 0.63; O 1.74 2.04 1.77; In -1.55 1.77 2.34; O 1.85 -0.93 2.68", "imaginary_wavenumber_cm⁻¹": 114}, "end": {"metals_about_the_emptied_site": "In4"}, "end_over_the_start_eV": {"r²SCAN": -0.46, "HSE06": -0.52, "DD-PBE0": -0.52, "HISS": -0.65}, "barrier_eV": {"r²SCAN": 0.81, "HSE06": 0.82, "DD-PBE0": 0.82, "HISS": 0.81, "HSE06, relaxed": 0.79}, "barrier's_range_across_methods": {"eV": 0.03, "percent_of_their_mean": 4}, "zero-point_change_eV": 0.02, "rates": {"100 °C": {"prefactor_THz": 0.69, "log10_of_the_rate_per_second": {"r²SCAN": 0.9, "HSE06": 0.7, "DD-PBE0": 0.7, "HISS": 0.9, "HSE06, relaxed": 1.2}, "range_in_decades": 0.4}, "250 °C": {"prefactor_THz": 0.75, "log10_of_the_rate_per_second": {"r²SCAN": 4.1, "HSE06": 3.9, "DD-PBE0": 3.9, "HISS": 4.1, "HSE06, relaxed": 4.2}, "range_in_decades": 0.3}, "400 °C": {"prefactor_THz": 0.77, "log10_of_the_rate_per_second": {"r²SCAN": 5.8, "HSE06": 5.7, "DD-PBE0": 5.7, "HISS": 5.8, "HSE06, relaxed": 6.0}, "range_in_decades": 0.2}}, "notes": ["At the end, relaxing in HSE06 led to another structure, with a move of 0.5 Å, so that has no value."]}, {"hop": "the vacancy moves", "saddles_on_the_way": 2, "film's_change": {"furthest_move": "O by 1.74 Å", "move_over_0.5_Å": "11 O, 3 W and 1 In", "bonds_broken": "4 In–O and 2 W–O", "bonds_made": "5 In–O and 2 W–O"}, "saddle": {"its_unstable_mode_moves_most": "W", "moving_O's_metals": "In at 2.06 Å (4 O), In at 2.06 Å (6 O), W at 2.40 Å (6 O)", "atoms_within_3.5_Å_of_the_moving_O_xyz": "O 0.00 0.00 0.00; In 1.86 -0.32 0.81; In -1.87 -0.12 0.85; W -0.59 0.03 -2.32; O 1.04 0.63 -2.16; O -2.21 0.17 -1.32; O -0.44 -1.72 -2.37; O -1.93 -2.19 0.57; O 2.46 -2.30 0.44; O -1.22 -0.76 3.14; O -2.57 1.83 1.42; O 3.38 0.79 0.01", "imaginary_wavenumber_cm⁻¹": 111}, "end": {"metals_about_the_emptied_site": "InW"}, "end_over_the_start_eV": {"r²SCAN": -0.44, "HSE06": -0.32, "DD-PBE0": -0.32, "HISS": -0.35, "HSE06, relaxed": -0.32}, "barrier_eV": {"r²SCAN": 0.92, "HSE06": 1.19, "DD-PBE0": 1.19, "HISS": 1.31, "HSE06, relaxed": 1.18}, "barrier's_range_across_methods": {"eV": 0.39, "percent_of_their_mean": 34}, "zero-point_change_eV": -0.04, "rates": {"100 °C": {"prefactor_THz": 0.68, "log10_of_the_rate_per_second": {"r²SCAN": -0.6, "HSE06": -4.2, "DD-PBE0": -4.2, "HISS": -5.9, "HSE06, relaxed": -4.1}, "range_in_decades": 5.3}, "250 °C": {"prefactor_THz": 0.53, "log10_of_the_rate_per_second": {"r²SCAN": 2.8, "HSE06": 0.3, "DD-PBE0": 0.3, "HISS": -0.9, "HSE06, relaxed": 0.4}, "range_in_decades": 3.7}, "400 °C": {"prefactor_THz": 0.48, "log10_of_the_rate_per_second": {"r²SCAN": 4.8, "HSE06": 2.8, "DD-PBE0": 2.8, "HISS": 1.9, "HSE06, relaxed": 2.9}, "range_in_decades": 2.9}}}]}, {"charge": "0", "start": {"vacant_O_site_in_the_perfect_film": {"its_metals_(and_how_many_O_each_has)": "In at 2.00 Å (5 O), In at 2.07 Å (5 O), In at 2.11 Å (6 O)", "Bader_charge_e": -1.25, "electron's_potential_energy_over_the_mean_at_O_eV": 0.61}, "trapped_electrons": {"of_the_highest_filled_level": "In with 3 O has 22% (and gains 0.62 e), In with 4 O has 16% (and gains 0.46 e)", "closest_of_those_metals": "In–In at 2.79 Å, against 3.27 in the perfect film"}}, "search": "11 relaxations at neighbouring places, 11 NEBs and 14 saddles", "ionising": "It can give electrons to the conduction band. In r²SCAN the lowest such way found has its top 2.07 eV over the start. That is only an upper bound, and has no rate, since the band lies well over its true edge at this k-point.", "hops": [{"hop": "the vacancy moves", "saddles_on_the_way": 1, "film's_change": {"furthest_move": "O by 3.96 Å", "move_over_0.5_Å": "3 O and 1 In", "bonds_broken": "5 In–O", "bonds_made": "3 In–O"}, "saddle": {"its_unstable_mode_moves_most": "O", "moving_O's_metals": "In at 2.14 Å (5 O), In at 2.21 Å (5 O), In at 2.25 Å (4 O), In at 2.41 Å (5 O)", "atoms_within_3.5_Å_of_the_moving_O_xyz": "O 0.00 0.00 0.00; In 0.02 1.38 1.63; In -2.08 -0.67 0.31; In 0.67 -1.71 -1.29; In 1.23 1.68 -1.21; O 1.75 -0.11 -2.06; O -2.10 1.50 0.92; O 2.13 1.86 0.79; O -2.59 0.05 -1.55; O 1.14 -2.50 2.04; O -0.88 2.54 -2.23", "imaginary_wavenumber_cm⁻¹": 128}, "end": {"trapped_electrons": {"of_the_highest_filled_level": "In with 3 O has 24% (and gains 0.70 e), In with 5 O has 14% (and gains 0.48 e)", "closest_of_those_metals": "In–In at 3.00 Å, against 3.71 in the perfect film"}, "metals_about_the_emptied_site": "In3"}, "end_over_the_start_eV": {"r²SCAN": 0.87, "HSE06": 0.85, "DD-PBE0": 0.84, "HISS": 0.8, "HSE06, relaxed": 0.82}, "barrier_eV": {"r²SCAN": 1.5, "HSE06": 1.8, "DD-PBE0": 1.89, "HISS": 2.29, "HSE06, relaxed": 1.76}, "barrier's_range_across_methods": {"eV": 0.79, "percent_of_their_mean": 43}, "zero-point_change_eV": -0.08, "rates": {"100 °C": {"prefactor_THz": 890.0, "log10_of_the_rate_per_second": {"DD-PBE0": -10.6, "HISS": -15.9, "HSE06, relaxed": -8.8}, "range_in_decades": 7.1}, "250 °C": {"prefactor_THz": 640.0, "log10_of_the_rate_per_second": {"DD-PBE0": -3.4, "HISS": -7.2, "HSE06, relaxed": -2.2}, "range_in_decades": 5.1}, "400 °C": {"prefactor_THz": 550.0, "log10_of_the_rate_per_second": {"DD-PBE0": 0.6, "HISS": -2.4, "HSE06, relaxed": 1.6}, "range_in_decades": 3.9}}, "notes": ["At the saddle, in r²SCAN and HSE06, the highest filled level lies over the conduction edge or within 0.3 eV of it, so in a larger cell the band may take its electrons."]}], "notes": ["The search went on past any minimum in which its electrons stayed on the same two metals, or in the same lone pair of a Sn, Sb or Ge, and counted that as its own site."]}], "note_on_the_runs": "A run of rough relaxations has up to four, with the time of all and the steps of the longest.", "run_times": ["rough r²SCAN relaxations of a search, in our DFT code, 6 runs (164 atoms): 281 to 804 s each on 4 vCPUs (AMD EPYC).", "rough r²SCAN bands, with their saddles and descents, in our DFT code, 31 runs (164 atoms): 231 to 5,446 s each on 4 vCPUs (AMD EPYC, Intel Xeon).", "r²SCAN saddle search and single point, in our DFT code, 5 runs (164 atoms): 321 to 769 s each on 8 vCPUs (AMD EPYC, Intel Xeon).", "single points in HSE06, DD-PBE0, HISS, with the search for lower states, in our DFT code, 8 runs (164 atoms): 43 to 128 s each on one H100.", "HSE06 saddle search and single point, in our DFT code, 4 runs (164 atoms): 38 to 57 s each on one H100.", "r²SCAN relaxation and single point, in our DFT code, 4 runs (164 atoms): 257 to 598 s each on 8 vCPUs (AMD EPYC, Intel Xeon).", "HSE06 relaxation and single point, in our DFT code, 4 runs (164 atoms): 23 to 27 s each on one H100.", "the whole cell's rough r²SCAN force constants, by finite differences, in our DFT code, 9 runs (164 atoms): 170 to 229 s each on one H100.", "single points in r²SCAN, HSE06, DD-PBE0, HISS, with the search for lower states, in our DFT code, 4 runs (164 atoms): 50 to 86 s each on one H100."]}